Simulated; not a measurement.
{"formula": "RaAl2Sb2O7", "space_group": "R32", "property": "band gap", "method": {"name": "HSE06, without phonons or spin–orbit coupling, but for the values that name the coupling", "program": "dft", "known_error": "In our tests on crystals other than halides to which it gave 4 to 6 eV, HSE06 missed 14 measured band gaps by 0.4 eV on average, nearly always too narrow, and 28 edges of absorption by as much, either way."}, "notes": ["HSE06's band edges were sought on its k-mesh, at points where the ground state's bands lie at or near their edges, and where its own levels pointed to a narrower gap. So a place that symmetry doesn't fix is usually taken from those bands, and is only rough.", "The change that spin–orbit coupling makes to the gap is from HSE06 made self-consistent with it.", "Coordinates of k are in the reciprocal axes of the conventional cell.", "The remaining notes are on the crystal's structure and ground state.", "Nearly all the compounds of Ra from which the hull is built are copies of like elements' compounds, so a missing competing phase is likelier than usual."], "values": {"band_gap_eV": 4.51, "gap_type": "indirect", "valence_top_at": "Γ", "conduction_bottom_at": "near k = (0.34, 0.34, 0)", "least_direct_gap_eV": 4.79, "least_direct_gap_at": "near k = (0.34, 0.34, 0)", "band_gap_with_spin_orbit_eV": 4.5, "least_direct_gap_with_spin_orbit_eV": 4.78}, "structure": {"cell": {"a": 5.509, "c": 24.323}, "sites": [["Ra", "3a", 0, 0, 0], ["Al", "6c", 0, 0, 0.4296], ["Sb", "6c", 0, 0, 0.2202], ["O", "3b", 0, 0, 0.5], ["O", "18f", 0.0001, 0.5769, 0.9301]], "relaxed_in": "r²SCAN", "starting_structure": "a guess, made by putting other elements into another crystal's structure, with its cell estimated from like compounds, by learned potentials and a fit to DFT's volumes"}, "ground_state": {"method": "r²SCAN", "program": "dft", "energy_above_hull_meV_per_atom": 0, "band_gap_eV": 3.85, "band_gap_with_spin_orbit_eV": 3.83, "magnetic_order": "none"}, "run_times": {"this_property": ["HSE06 single point with band energies, 2 runs (12 atoms): 10 s (25 k-points, bands at 1 k-point) and 34 s (36 k-points, bands at 4 k-points) on 16 vCPUs (Intel Xeon).", "HSE06+SOC single point with band energies (12 atoms, 25 k-points, bands at 1 k-point): 1.9 min on 32 vCPUs (Intel Xeon).", "Together these used 72 vCPU-minutes."]}}